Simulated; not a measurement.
{"series": "Single impacts of Ar at 25 eV on bare faces of the class: group IV, along the normal, aimed at a point 0.1 Å from the highest atom of the first element in the host's formula", "what_changes": "the material or face, and with it the cell", "about": "These values are gathered from the members' own records, and the series may have further members that aren't given here. A pair of members is compared in the methods that have both. The methods disagree on it if two put it in opposite orders, each by more than any stated margin, and it's otherwise too close to tell if one is within that margin. Signs are counted likewise. A percentage is null where the mean size is within the margin. Agreement between methods doesn't show that they're right.", "quantities": [{"quantity": "the share of its energy that the projectile takes away, in %", "methods_and_checks": ["Each value is from one trajectory of a neutral atom into a slab at rest, by Born–Oppenheimer dynamics in VASP in the functional that is named. It hasn't been checked against measurements. The periodic cells are small, which can change what leaves and the damage. Such cells were tested against much larger ones with Ar, on a learned potential. Where either cell lost an atom off its top, both lost as many in about 70%. The counts of broken bonds differed by 28% of their mean. Bonds are judged by distance."], "members": [{"member": "bare Ge(100), with buckled dimers (p(2×2))", "note": "In r²SCAN: The Ar is reflected, and keeps 1.89 eV (7.6% of its energy). Nothing else leaves within 509 fs. The impact reaches the slab's back, so the slab wasn't relaxed. Its own record lists a doubt.", "r²SCAN": 7.6}, {"member": "bare Si(100), with buckled dimers (p(2×2))", "note": "In r²SCAN: The Ar is reflected, and keeps 0.88 eV (3.5% of its energy). Nothing else leaves within 443 fs. Once relaxed, atoms of the slab that have moved by over 1 Å: 4 Si (the deepest began 4.1 Å beneath the host's top). The furthest move is 3.58 Å. Bonds between its remaining atoms that are broken: 4 Si–Si. New ones: 8 Si–Si (2.27 to 2.73 Å). Its own record lists a doubt.", "r²SCAN": 3.5}, {"member": "bare Si(111), with adatoms and rest atoms (2×2)", "note": "In r²SCAN: The Ar is reflected, and keeps 1.11 eV (4.4% of its energy). Knocked out through the back: Si. The impact reaches the slab's back, so the slab wasn't relaxed. Its own record lists a doubt.", "r²SCAN": 4.4}, {"member": "bare Si₀.₅Ge₀.₅(100), with buckled dimers (p(2×2))", "note": "In r²SCAN: The Ar is reflected, and keeps 2.35 eV (9.4% of its energy). Nothing else leaves within 452 fs. Once relaxed, atoms of the slab that have moved by over 1 Å: 1 Ge and 2 Si (the deepest began 5.9 Å beneath the host's top). The furthest move is 4.76 Å. Bonds between its remaining atoms that are broken: 7 Ge–Si, 2 Si–Si and 1 Ge–Ge. New ones: 6 Si–Si, 5 Ge–Si and 2 Ge–Ge (2.34 to 2.84 Å). Its own record lists a doubt.", "r²SCAN": 9.4}]}, {"quantity": "the projectile's greatest depth beneath the host's highest atom, in Å", "methods_and_checks": ["Each value is from one trajectory of a neutral atom into a slab at rest, by Born–Oppenheimer dynamics in VASP in the functional that is named. It hasn't been checked against measurements."], "members": [{"member": "bare Ge(100), with buckled dimers (p(2×2))", "note": "Its own record lists a doubt.", "r²SCAN": -1.26}, {"member": "bare Si(100), with buckled dimers (p(2×2))", "note": "Its own record lists a doubt.", "r²SCAN": 0.12}, {"member": "bare Si(111), with adatoms and rest atoms (2×2)", "note": "Its own record lists a doubt.", "r²SCAN": -0.92}, {"member": "bare Si₀.₅Ge₀.₅(100), with buckled dimers (p(2×2))", "note": "Its own record lists a doubt.", "r²SCAN": -0.08}]}, {"quantity": "the greatest kinetic energy of any of the slab's atoms, in eV", "methods_and_checks": ["Each value is from one trajectory of a neutral atom into a slab at rest, by Born–Oppenheimer dynamics in VASP in the functional that is named. It hasn't been checked against measurements."], "members": [{"member": "bare Ge(100), with buckled dimers (p(2×2))", "note": "Its own record lists a doubt.", "r²SCAN": 20.29}, {"member": "bare Si(100), with buckled dimers (p(2×2))", "note": "Its own record lists a doubt.", "r²SCAN": 19.01}, {"member": "bare Si(111), with adatoms and rest atoms (2×2)", "note": "Its own record lists a doubt.", "r²SCAN": 17.34}, {"member": "bare Si₀.₅Ge₀.₅(100), with buckled dimers (p(2×2))", "note": "Its own record lists a doubt.", "r²SCAN": 17.65}]}, {"quantity": "the potential energy at the step with the greatest force on the projectile, in eV", "methods_and_checks": ["Single points in VASP on structures from one r²SCAN trajectory for each member, counted from the slab at rest and the projectile far away. All the methods share those structures, and what an impact leaves is partly chance, so their agreement doesn't make a jump between members a trend. No such energy has been checked against a measurement."], "members": [{"member": "bare Ge(100), with buckled dimers (p(2×2))", "note": "Its own record lists a doubt.", "r²SCAN": 15.85, "r²SCAN+rVV10": 15.7, "PBEsol": 15.14, "RPBE": 16.3}, {"member": "bare Si(100), with buckled dimers (p(2×2))", "note": "Its own record lists a doubt.", "r²SCAN": 9.76, "r²SCAN+rVV10": 9.63, "PBEsol": 9.28, "RPBE": 10.27}, {"member": "bare Si(111), with adatoms and rest atoms (2×2)", "note": "Its own record lists a doubt.", "r²SCAN": 10.92, "r²SCAN+rVV10": 10.82, "PBEsol": 10.69, "RPBE": 11.51}, {"member": "bare Si₀.₅Ge₀.₅(100), with buckled dimers (p(2×2))", "note": "Its own record lists a doubt.", "r²SCAN": 12.47, "r²SCAN+rVV10": 12.32, "PBEsol": 11.96, "RPBE": 13.05, "HSE06": 12.56}], "agreement": {"margin": 0.2, "all methods": {"on_each_member's_sign": {"agree": 4, "disagree": 0}, "on_each_pair's_order": {"agree": 6, "disagree": 0}}, "r²SCAN+rVV10 against r²SCAN": {"on_each_member's_sign": {"agree": 4, "disagree": 0}, "on_each_pair's_order": {"agree": 6, "disagree": 0}, "mean_difference": -0.132, "mean_absolute_difference_as_percent_of_the_mean_size": 1.1, "mean_absolute_difference_in_changes_between_members_as_percent_of_their_mean_size": 0.9}, "PBEsol against r²SCAN": {"on_each_member's_sign": {"agree": 4, "disagree": 0}, "on_each_pair's_order": {"agree": 6, "disagree": 0}, "mean_difference": -0.482, "mean_absolute_difference_as_percent_of_the_mean_size": 3.9, "mean_absolute_difference_in_changes_between_members_as_percent_of_their_mean_size": 7.4}, "RPBE against r²SCAN": {"on_each_member's_sign": {"agree": 4, "disagree": 0}, "on_each_pair's_order": {"agree": 6, "disagree": 0}, "mean_difference": 0.533, "mean_absolute_difference_as_percent_of_the_mean_size": 4.3, "mean_absolute_difference_in_changes_between_members_as_percent_of_their_mean_size": 2.5}}}, {"quantity": "the lasting energy of the relaxed slab and of all that left it, in eV", "methods_and_checks": ["Single points in VASP on structures from one r²SCAN trajectory for each member, counted from the slab at rest and the projectile far away. All the methods share those structures, and what an impact leaves is partly chance, so their agreement doesn't make a jump between members a trend. No such energy has been checked against a measurement. The periodic cells are small, which can change what leaves and the damage. Such cells were tested against much larger ones with Ar, on a learned potential. Where either cell lost an atom off its top, both lost as many in about 70%. The counts of broken bonds differed by 28% of their mean. Bonds are judged by distance."], "members": [{"member": "bare Ge(100), with buckled dimers (p(2×2))", "note": "The impact reaches the slab's back, so the slab wasn't relaxed. Its own record lists a doubt."}, {"member": "bare Si(100), with buckled dimers (p(2×2))", "note": "One k-point couples the damage to its periodic images, so each method's value includes +0.86 eV, by which a shifted 2×2 mesh changes r²SCAN's on the same structures. Its own record lists a doubt.", "r²SCAN": 4.21, "r²SCAN+rVV10": 4.09, "PBEsol": 2.67, "RPBE": 3.72}, {"member": "bare Si(111), with adatoms and rest atoms (2×2)", "note": "The impact reaches the slab's back, so the slab wasn't relaxed. Its own record lists a doubt."}, {"member": "bare Si₀.₅Ge₀.₅(100), with buckled dimers (p(2×2))", "note": "One k-point couples the damage to its periodic images, so each method's value includes +0.88 eV, by which a shifted 2×2 mesh changes r²SCAN's on the same structures. Its own record lists a doubt.", "r²SCAN": 6.15, "r²SCAN+rVV10": 6.11, "PBEsol": 5.07, "RPBE": 5.09}], "agreement": {"margin": 0.3, "all methods": {"on_each_member's_sign": {"agree": 2, "disagree": 0}, "on_each_pair's_order": {"agree": 1, "disagree": 0}}, "r²SCAN+rVV10 against r²SCAN": {"on_each_member's_sign": {"agree": 2, "disagree": 0}, "on_each_pair's_order": {"agree": 1, "disagree": 0}, "mean_difference": -0.08, "mean_absolute_difference_as_percent_of_the_mean_size": 1.5, "mean_absolute_difference_in_changes_between_members_as_percent_of_their_mean_size": 4.1}, "PBEsol against r²SCAN": {"on_each_member's_sign": {"agree": 2, "disagree": 0}, "on_each_pair's_order": {"agree": 1, "disagree": 0}, "mean_difference": -1.31, "mean_absolute_difference_as_percent_of_the_mean_size": 25.3, "mean_absolute_difference_in_changes_between_members_as_percent_of_their_mean_size": 23.7}, "RPBE against r²SCAN": {"on_each_member's_sign": {"agree": 2, "disagree": 0}, "on_each_pair's_order": {"agree": 1, "disagree": 0}, "mean_difference": -0.775, "mean_absolute_difference_as_percent_of_the_mean_size": 15.0, "mean_absolute_difference_in_changes_between_members_as_percent_of_their_mean_size": 29.4}}}]}